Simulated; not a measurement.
{"series": "O replaced by S, on bare wurtzite ZnO(10-10)", "what_changes": "the coverage", "about": "These values are gathered from the members' own records, and the series may have further members that aren't given here. A pair of members is compared in the methods that have both. The methods disagree on it if two put it in opposite orders, each by more than any stated margin, and it's otherwise too close to tell if one is within that margin. Signs are counted likewise. A percentage is null where the mean size is within the margin. Agreement between methods doesn't show that they're right.", "quantities": [{"quantity": "the mean energy of O(surface) + H₂S(g) → S(surface) + H₂O(g), in eV", "methods_and_checks": ["r²SCAN+rVV10, on the lowest structures that a search on learned potentials and DFT's relaxations found. A mean or a change counts from the starting surface. RPBE, rev-vdW-DF2 and HSE06 are single points on the r²SCAN+rVV10 structures and lattice, and of those only rev-vdW-DF2 has dispersion. The cell keeps the untreated lattice, so a modified layer can be strained. Energies have no zero-point, thermal or spin–orbit terms, and none is a barrier. These values haven't been checked against measurements."], "members": [{"member": "0.7 per nm², or 1/8 for each (1×1) cell of the unreconstructed face", "note": "The added atoms lie on the surface, and break none of its back bonds.", "r²SCAN+rVV10": -1.22, "RPBE": -1.11, "rev-vdW-DF2": -1.15, "HSE06": -1.24}, {"member": "1.5 per nm², or 1/4 for each (1×1) cell of the unreconstructed face", "note": "The added atoms lie on the surface, and break none of its back bonds.", "r²SCAN+rVV10": -1.22, "RPBE": -1.11, "rev-vdW-DF2": -1.15, "HSE06": -1.24}, {"member": "3.0 per nm², or 1/2 for each (1×1) cell of the unreconstructed face", "note": "The added atoms lie on the surface, and break none of its back bonds.", "r²SCAN+rVV10": -1.21, "RPBE": -1.09, "rev-vdW-DF2": -1.14, "HSE06": -1.22}, {"member": "4.5 per nm², or 3/4 for each (1×1) cell of the unreconstructed face", "note": "The added atoms lie on the surface, and break none of its back bonds.", "r²SCAN+rVV10": -1.05, "RPBE": -0.94, "rev-vdW-DF2": -1.0, "HSE06": -1.07}, {"member": "6.0 per nm², or 1 for each (1×1) cell of the unreconstructed face", "note": "The added atoms lie on the surface, and break none of its back bonds. New bonds among the surface's own atoms: 2 Zn–O.", "r²SCAN+rVV10": -0.96, "RPBE": -0.84, "rev-vdW-DF2": -0.9, "HSE06": -0.97}, {"member": "8.9 per nm², or 3/2 for each (1×1) cell of the unreconstructed face", "note": "Back bonds broken in the cell, besides those of the atoms that were exchanged: 1. Added atoms that lie beneath a neighbour: 5. Atoms other than H, N, O, S and halogens that lie over 1.2 Å from the starting places that they best match: 3 Zn (up to 6.1 Å; 3 lifted by over 1.5 Å, and at most 2.3).", "r²SCAN+rVV10": -0.86, "RPBE": -0.9, "rev-vdW-DF2": -0.87, "HSE06": -0.94}], "agreement": {"margin": 0.03, "all methods": {"on_each_member's_sign": {"agree": 6, "disagree": 0}, "on_each_pair's_order": {"agree": 11, "disagree": 1, "too_close_to_tell": 3}}, "RPBE against r²SCAN+rVV10": {"on_each_member's_sign": {"agree": 6, "disagree": 0}, "on_each_pair's_order": {"agree": 11, "disagree": 1, "too_close_to_tell": 3}, "mean_difference": 0.0883, "mean_absolute_difference_as_percent_of_the_mean_size": 9.4, "mean_absolute_difference_in_changes_between_members_as_percent_of_their_mean_size": 30.3}, "rev-vdW-DF2 against r²SCAN+rVV10": {"on_each_member's_sign": {"agree": 6, "disagree": 0}, "on_each_pair's_order": {"agree": 11, "disagree": 0, "too_close_to_tell": 4}, "mean_difference": 0.0517, "mean_absolute_difference_as_percent_of_the_mean_size": 5.1, "mean_absolute_difference_in_changes_between_members_as_percent_of_their_mean_size": 17.2}, "HSE06 against r²SCAN+rVV10": {"on_each_member's_sign": {"agree": 6, "disagree": 0}, "on_each_pair's_order": {"agree": 11, "disagree": 0, "too_close_to_tell": 4}, "mean_difference": -0.0267, "mean_absolute_difference_as_percent_of_the_mean_size": 2.5, "mean_absolute_difference_in_changes_between_members_as_percent_of_their_mean_size": 13.9}}}, {"quantity": "the rise of the vacuum level over the slab's inside, in eV", "methods_and_checks": [{"for": ["0.7 per nm², or 1/8 for each (1×1) cell of the unreconstructed face", "1.5 per nm², or 1/4 for each (1×1) cell of the unreconstructed face", "3.0 per nm², or 1/2 for each (1×1) cell of the unreconstructed face", "4.5 per nm², or 3/4 for each (1×1) cell of the unreconstructed face", "6.0 per nm², or 1 for each (1×1) cell of the unreconstructed face"], "about": "r²SCAN+rVV10, on the lowest structures that a search on learned potentials and DFT's relaxations found. A mean or a change counts from the starting surface. RPBE, rev-vdW-DF2 and HSE06 are single points on the r²SCAN+rVV10 structures and lattice, and of those only rev-vdW-DF2 has dispersion. The cell keeps the untreated lattice, so a modified layer can be strained. Energies have no zero-point, thermal or spin–orbit terms, and none is a barrier. These values haven't been checked against measurements."}, {"for": ["8.9 per nm², or 3/2 for each (1×1) cell of the unreconstructed face"], "about": "r²SCAN+rVV10, on the lowest structures that a search on learned potentials and DFT's relaxations found. A mean or a change counts from the starting surface. RPBE, rev-vdW-DF2 and HSE06 are single points on the r²SCAN+rVV10 structures and lattice, and of those only rev-vdW-DF2 has dispersion. The cell keeps the untreated lattice, so a modified layer can be strained. Energies have no zero-point, thermal or spin–orbit terms, and none is a barrier. These values haven't been checked against measurements. A rebuilt layer's shift of levels depends on the structure that its search ended in, which all the methods share. In 76 such layers a second search moved it by a mean 22% (0.24 eV) in r²SCAN+rVV10, and by up to 2 eV, with a change of sign. It moved 78 plain overlayers' shifts by a mean 4%, and seven of those by 0.05 to 0.5 eV."}], "members": [{"member": "0.7 per nm², or 1/8 for each (1×1) cell of the unreconstructed face", "r²SCAN+rVV10": 0.12, "RPBE": 0.12, "rev-vdW-DF2": 0.09, "HSE06": 0.13}, {"member": "1.5 per nm², or 1/4 for each (1×1) cell of the unreconstructed face", "r²SCAN+rVV10": 0.24, "RPBE": 0.24, "rev-vdW-DF2": 0.19, "HSE06": 0.26}, {"member": "3.0 per nm², or 1/2 for each (1×1) cell of the unreconstructed face", "r²SCAN+rVV10": 0.41, "RPBE": 0.41, "rev-vdW-DF2": 0.33, "HSE06": 0.45}, {"member": "4.5 per nm², or 3/4 for each (1×1) cell of the unreconstructed face", "r²SCAN+rVV10": 0.69, "RPBE": 0.68, "rev-vdW-DF2": 0.57, "HSE06": 0.74}, {"member": "6.0 per nm², or 1 for each (1×1) cell of the unreconstructed face", "r²SCAN+rVV10": 0.36, "RPBE": 0.37, "rev-vdW-DF2": 0.26, "HSE06": 0.39}, {"member": "8.9 per nm², or 3/2 for each (1×1) cell of the unreconstructed face", "r²SCAN+rVV10": 0.73, "RPBE": 0.72, "rev-vdW-DF2": 0.56, "HSE06": 0.83}], "agreement": {"margin": 0.03, "all methods": {"on_each_member's_sign": {"agree": 6, "disagree": 0}, "on_each_pair's_order": {"agree": 14, "disagree": 0, "too_close_to_tell": 1}}, "RPBE against r²SCAN+rVV10": {"on_each_member's_sign": {"agree": 6, "disagree": 0}, "on_each_pair's_order": {"agree": 15, "disagree": 0}, "mean_difference": -0.00167, "mean_absolute_difference_as_percent_of_the_mean_size": 1.2, "mean_absolute_difference_in_changes_between_members_as_percent_of_their_mean_size": 2.9}, "rev-vdW-DF2 against r²SCAN+rVV10": {"on_each_member's_sign": {"agree": 6, "disagree": 0}, "on_each_pair's_order": {"agree": 14, "disagree": 0, "too_close_to_tell": 1}, "mean_difference": -0.0917, "mean_absolute_difference_as_percent_of_the_mean_size": 21.6, "mean_absolute_difference_in_changes_between_members_as_percent_of_their_mean_size": 20.9}, "HSE06 against r²SCAN+rVV10": {"on_each_member's_sign": {"agree": 6, "disagree": 0}, "on_each_pair's_order": {"agree": 15, "disagree": 0}, "mean_difference": 0.0417, "mean_absolute_difference_as_percent_of_the_mean_size": 9.8, "mean_absolute_difference_in_changes_between_members_as_percent_of_their_mean_size": 12.4}}}]}